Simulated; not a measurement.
{"formula": "Hf5TaSi4", "space_group": "P4/m", "property": "Bader charges", "method": {"name": "r²SCAN, with Bader's analysis of the density", "program": "our DFT code", "known_error": "In our tests on over 100 crystals, our DFT code's and VASP's mean charges of an element differed by 0.01 e in the median, and by about 0.3 e at most, in perchlorates, where our DFT code's match a calculation with all the electrons."}, "notes": ["Sites are numbered by element in the order of the structure's list, and are given only where an element's atoms differ by 0.05 e or more.", "A Bader charge is not an oxidation state: in a salt it's usually smaller, and in an alloy it also counts how the atoms share the space.", "Our own script averages the atoms' charges, and gives any maximum of the density on a bond between two like atoms of a non-metal or metalloid to those atoms.", "Electrons between the atoms, as in an electride, count as an atom's unless the density has a maximum there.", "The values leave out spin–orbit coupling."], "values": {"mean_charges_e": {"Hf": 1.24, "Ta": 0.28, "Si": -1.62}, "charges_of_unlike_sites_e": {"Hf1": 0.97, "Hf2": 1.3}, "mean_basin_volumes_Å3": {"Hf": 15.1, "Ta": 19.2, "Si": 20.0}}, "structure": {"cell": {"a": 6.898, "c": 3.679}, "sites": [["Hf", "1a", 0, 0, 0], ["Hf", "4k", 0.1784, 0.3299, 0.5], ["Ta", "1c", 0.5, 0.5, 0], ["Si", "4j", 0.1255, 0.6236, 0]], "relaxed_in": "r²SCAN", "starting_structure": "a guess, made by putting other elements into another crystal's structure, and relaxing or resizing it with learned potentials"}, "ground_state": {"method": "r²SCAN", "program": "our DFT code", "energy_above_hull_meV_per_atom": 5, "magnetic_order": "none"}, "run_times": {"this_property": ["Our DFT code, r²SCAN single point with Bader charges (10 atoms, 500 k-points): 53 s on 4 vCPUs (AMD EPYC)."]}}